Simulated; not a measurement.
{"formula": "Zr5Mn4Pt", "space_group": "P4/mmm", "property": "orbital make-up of the electronic states", "method": {"name": "r²SCAN, with Löwdin's projections of the states", "program": "our DFT code", "known_error": "In our tests on 61 crystals, our DFT code and VASP agreed within 0.05 eV on a centre and 1 point on a share nine times in ten, but another choice of orbitals often changes a share by 10 to 60% of itself, and typically moves a centre by 0.1 eV, or by 0.3 for an early metal's d and 0.7 for a metal's p."}, "notes": ["Our DFT code projects the states on free atoms' orbitals, made orthogonal by Löwdin's method, and our own script averages over energy, so counts and shares are approximate.", "A shell's centre is the mean energy of the middle 80% of its filled states, over all its element's atoms, and its marks are the means around their 10% and 90% points. Its count includes its share of the bonds, so a formally empty shell has one too.", "Energies are from the Fermi level, and states are counted down to −12 eV, or −17 for Zr 4d. A shell may have gaps between its marks, so its centre is a mean and needn't be a level. Weight in a distant band can pull a mark far out, and the centre too.", "Densities of states are of both spins, and are converged to about 5%, except beside narrow peaks and in dips. Those at the Fermi level are averaged over about 0.1 eV, so beside a steep edge they take in its tail.", "The rest of the states lies in shells that aren't named, such as most elements' outer s, or in no orbital, as between the atoms. Most metals' empty p shells aren't projected on, so their neighbours' counts and shares take in part of that weight.", "These states are calculated without spin–orbit coupling, which would split Pt 5d.", "The remaining notes are on the crystal's structure and ground state.", "r²SCAN can give a metal moments that are too large, or that the real one lacks, and can choose the wrong order.", "r²SCAN's large moments on Mn made several metals' volumes over 5% too large in our tests."], "values": {"filled_shells": {"Zr 4d": {"electrons_per_atom": 3.2, "centre_eV": -2.03, "lower_mark_eV": -4.3, "upper_mark_eV": -0.3}, "Mn 3d": {"electrons_per_atom": 5.6, "centre_eV": -2.72, "lower_mark_eV": -3.7, "upper_mark_eV": -0.8}, "Pt 5d": {"electrons_per_atom": 8.9, "centre_eV": -4.09, "lower_mark_eV": -5.1, "upper_mark_eV": -2.2}}, "states_at_the_fermi_level_per_eV_per_atom": 1.12, "mean_states_per_eV_per_atom_in_ranges_from_the_fermi_level": {"−1.5 to 0 eV": 0.85, "−0.3 to 0 eV": 1.03, "0 to 0.3 eV": 1.22, "0 to 1.5 eV": 1.04}, "shares_at_the_fermi_level_percent": {"Zr 4d": 44, "Mn 3d": 36, "Pt 5d": 2, "the rest": 18}, "states_at_the_fermi_level_per_eV_per_atom_of_its_element": {"Zr 4d": 0.98, "Mn 3d": 1.01, "Pt 5d": 0.27}}, "structure": {"cell": {"a": 3.274, "c": 17.543}, "sites": [["Zr", "1a", 0, 0, 0], ["Zr", "2g", 0, 0, 0.2014], ["Zr", "2g", 0, 0, 0.4022], ["Mn", "2h", 0.5, 0.5, 0.0996], ["Mn", "2h", 0.5, 0.5, 0.3038], ["Pt", "1d", 0.5, 0.5, 0.5]], "relaxed_in": "r²SCAN", "starting_structure": "a guess, made by putting other elements into a known structure and scaling its cell"}, "ground_state": {"method": "r²SCAN", "program": "our DFT code", "energy_above_hull_meV_per_atom": 138, "magnetic_order": "antiferromagnetic"}, "notes_on_the_results": {"notes": ["Within 1.5 eV of the Fermi level the density of states, per eV and atom and averaged over about 0.1 eV, is highest (1.25) at +0.95 eV. Within 1.5 eV of the Fermi level it is lowest (0.69) at −1.20 eV."]}, "run_times": {"this_property": ["Our DFT code, r²SCAN single point with density of states (20 atoms, 363 k-points, 1,200-point k-mesh for the density of states, spin-polarised): 90 s on 16 vCPUs (AMD EPYC)."]}}